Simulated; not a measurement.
{"property": "how strain changes a point defect's energies", "host": "3C-SiC", "formula": "SiC", "defect": "Au on a site of Si", "symbol": "Au_Si", "method": "Plane-wave PAW DFT, in a supercell of 256 sites with one k-point away from Γ, Gaussian smearing of 0.01 eV and no symmetry, at 0 K and without vibrations, dispersion or spin–orbit coupling. Each charge starts from its own lowest site, structure and spin, which a search of many sites, rebonded shapes and random moves had found in r²SCAN and HSE06, without strain. Other low shapes or spins were tried again here, and any that came lower was taken. HSE06 relaxed the atoms to 0.005 eV/Å without strain, and to 0.01 at each strain of the series. DD-r²SCAN and r²SCAN each moved the atoms again, without strain. Each method has its own lattice and elastic constants, and its cutoff's middle is 390 eV in HSE06, 450 eV in DD-r²SCAN and 450 eV in r²SCAN. DD-r²SCAN is a dielectric-dependent global hybrid on r²SCAN, whose 15.3% of exact exchange is the inverse of r²SCAN's optical permittivity. G₀W₀ gives only the slope of the host's gap, on r²SCAN's orbitals and lattice and among 6×6×6 k-points. Each relaxed cell was searched for lower electronic states, with an open shell's net spin held. A strained one starts from the unstrained structure and magnetic order, so another form may come lower under strain. Dipoles come from the stress less the perfect supercell's, averaged over the defect's own symmetry. Charged formation energies have Kumagai and Oba's correction, with r²SCAN's static permittivity and its slope in the strain. Their dipoles take the band edge's own slope, in place of the program's estimated offset.", "known_error": "Against measurements, and as a share of their mean size, HSE06 missed the volumes of 12 dopants in Si, Ge, GaAs and diamond by 20% on average, the pressure shifts of 16 levels in Si, Ge, GaAs and InP by 19%, and the traceless dipoles of 6 defects in Si and diamond by 26%, with every clear sign right. Most of those levels' shifts are largely the band's own. No other host was checked, and so no oxide or nitride.", "definitions": "Strain and stress are positive in tension. The conventional cell's a lies along x and its b in the plane of x and y, and tensors are listed as xx, yy, zz, yz, xz and xy. The elastic dipole is minus the formation energy's slope in the strain, with the atoms' chemical potentials fixed. The relaxation volume is that energy's slope in the pressure, where 1 Å³ is 6.24 meV/GPa. It's the crystal's change of volume at a fixed number of sites. An atom's listed neighbours are only its nearest, and may leave out bonds that are over about a tenth longer. A charged defect's values depend on where its electrons go, and have the Fermi level tied to the valence band's top unless they name the conduction band. Where a strain splits either edge, dipoles and slopes take its mean, while the series takes the highest valence state and the lowest conduction one. Under biaxial strain the crystal is a film on the named plane with a free face, and under uniaxial stress a bar along the named direction with free sides, both by linear elasticity. Planes or directions that are alike in HSE06 are listed apart where another method tells them apart. They may be alike only by chance. Otherwise that method's state has less symmetry, or a slight distortion was averaged away in HSE06, and then which of them is singled out is arbitrary. Slopes are for the printed orientation under each equivalent plane or direction. The series takes at each sign the one that lowers the energy most, as if the defect could turn. Each charge is oriented and turned by itself, so the difference of two charges' printed slopes needn't be a level's.", "notes": ["At the charge +1: Another spin lay close in the search, so the spin is uncertain.", "At the charge 0: Another spin lay close in the search, so the spin is uncertain.", "At the charge -1: Another spin lay close in the search, so the spin is uncertain.", "By the search it can also take the charge -2 and +2, at which it wasn't strained.", "In r²SCAN the dipole of the charge +1 has other axes than in HSE06, so that state has turned or taken another distortion.", "At a biaxial strain of -1% in HSE06, the charge +1 may have changed its form, as its energy is 18 meV lower than the stresses account for.", "At a biaxial strain of +1% in HSE06, the charge +1 may have changed its form, as its energy is 31 meV lower than the stresses account for.", "In r²SCAN the dipole of the charge -1 has other axes than in HSE06, so that state has turned or taken another distortion.", "At a biaxial strain of -1% in HSE06, the charge -1 may have changed its form, as its energy is 20 meV lower than the stresses account for.", "At a biaxial strain of +1% in HSE06, the charge -1 may have changed its form, as its energy is 20 meV lower than the stresses account for.", "At a uniaxial strain of +1% in HSE06, the charge -1 may have changed its form, as its energy is 18 meV lower than the stresses account for."], "host_crystal": {"space_group": "F-43m", "a_b_c_Å": {"HSE06": [4.349, 4.349, 4.349], "DD-r²SCAN": [4.344, 4.344, 4.344], "r²SCAN": [4.357, 4.357, 4.357]}, "volume_per_atom_Å3": {"HSE06": 10.28, "DD-r²SCAN": 10.25, "r²SCAN": 10.34}, "bulk_modulus_GPa": {"HSE06": 232, "DD-r²SCAN": 235, "r²SCAN": 226}, "elastic_constants_in_HSE06_GPa": {"C11": 416, "C12": 140, "C44": 259}, "band_gap_eV": {"HSE06": 2.22, "DD-r²SCAN": 2.6, "r²SCAN": 1.72}, "gap_under_pressure_meV_per_GPa": {"HSE06": -2.6, "DD-r²SCAN": -1.9, "r²SCAN": -2.8, "G₀W₀": -0.7}, "dipole_to_add_per_unit_charge_for_the_conduction_band_in_HSE06_eV": [-0.6, -0.6, -0.6, 0.0, 0.0, 0.0]}, "states": [{"charge": 1, "net_spin_μB": 2, "structure_in_HSE06": {"point_group_within_0.04_Å": "3m", "in_words": "One Au has 4 C at 2.09 to 2.11 Å, and lies on a site of Si, which in the perfect crystal has 4 neighbours at a mean 1.88 Å. The largest moments, in μB, are 0.43 on Au, 0.27 on C, 0.26 on C and 0.26 on C.", "nearest_atoms_Å": ["Au 0.00 0.00 0.00", "C -1.21 1.21 -1.21", "C 1.20 1.25 1.20", "C 1.20 -1.20 -1.25", "C -1.25 -1.20 1.20"]}, "Bader_charges_and_volumes_in_HSE06": "Au +0.30 e and 17.1 Å³; the perfect host's C -2.86 e and 16.3 Å³; the perfect host's Si +2.86 e and 4.3 Å³", "elastic_dipole_eV": {"HSE06": [11.5, 11.5, 11.5, 2.5, -2.5, 2.5], "DD-r²SCAN": [11.8, 11.8, 11.8, 2.5, -2.5, 2.5], "r²SCAN": [13.6, 13.6, 7.3, 0.0, 0.0, 0.0]}, "relaxation_volume_Å3": {"HSE06": 7.9, "DD-r²SCAN": 8.1, "r²SCAN": 8.1}, "relaxation_volume_with_the_Fermi_level_at_the_conduction_band_Å3": {"HSE06": 7.5, "DD-r²SCAN": 7.8, "r²SCAN": 7.7}, "slopes_of_the_formation_energy": {"meV_per_%_of_biaxial_strain": {"(0 0 1)": {"HSE06": -152, "DD-r²SCAN": -159, "r²SCAN": -226}, "(0 1 0), (1 0 0)": {"HSE06": -152, "DD-r²SCAN": -159, "r²SCAN": -121}}, "meV_per_%_of_strain_under_uniaxial_stress": {"[1 1 0]": {"HSE06": -104, "DD-r²SCAN": -108, "r²SCAN": -120}, "[1 -1 0]": {"HSE06": -57, "DD-r²SCAN": -61, "r²SCAN": -120}, "[1 0 -1], [0 1 1]": {"HSE06": -104, "DD-r²SCAN": -108, "r²SCAN": -64}, "[0 1 -1], [1 0 1]": {"HSE06": -57, "DD-r²SCAN": -61, "r²SCAN": -64}}}}, {"charge": 0, "net_spin_μB": 3, "structure_in_HSE06": {"point_group_within_0.04_Å": "-43m", "in_words": "One Au has 4 C at 2.12 Å, and lies on a site of Si, which in the perfect crystal has 4 neighbours at a mean 1.88 Å. The largest moments, in μB, are 0.68 on Au, 0.30 on C, 0.30 on C and 0.30 on C.", "nearest_atoms_Å": ["Au 0.00 0.00 0.00", "C 1.22 1.22 1.22", "C 1.22 -1.22 -1.22", "C -1.22 1.22 -1.22", "C -1.22 -1.22 1.22"]}, "Bader_charges_and_volumes_in_HSE06": "Au +0.24 e and 17.3 Å³", "elastic_dipole_eV": {"HSE06": [12.4, 12.4, 12.4, 0.0, 0.0, 0.0], "DD-r²SCAN": [12.9, 12.9, 12.9, 0.0, 0.0, 0.0], "r²SCAN": [12.4, 12.4, 12.4, 0.0, 0.0, 0.0]}, "relaxation_volume_Å3": {"HSE06": 8.6, "DD-r²SCAN": 8.8, "r²SCAN": 8.8}, "slopes_of_the_formation_energy": {"meV_per_%_of_biaxial_strain": {"(0 0 1), (0 1 0), (1 0 0)": {"HSE06": -165, "DD-r²SCAN": -174, "r²SCAN": -168}}, "meV_per_%_of_strain_under_uniaxial_stress": {"[1 1 0], [1 -1 0], [1 0 -1], [0 1 1], [0 1 -1], [1 0 1]": {"HSE06": -87, "DD-r²SCAN": -92, "r²SCAN": -89}}}}, {"charge": -1, "net_spin_μB": 2, "structure_in_HSE06": {"point_group_within_0.04_Å": "3m", "in_words": "One Au has 4 C at 2.11 to 2.14 Å, and lies on a site of Si, which in the perfect crystal has 4 neighbours at a mean 1.88 Å. The largest moments, in μB, are 0.48 on Au, 0.25 on C, 0.24 on C and 0.24 on C.", "nearest_atoms_Å": ["Au 0.00 0.00 0.00", "C -1.22 -1.22 1.22", "C 1.26 1.26 1.16", "C 1.26 -1.17 -1.26", "C -1.17 1.26 -1.26"]}, "Bader_charges_and_volumes_in_HSE06": "Au +0.17 e and 17.4 Å³", "elastic_dipole_eV": {"HSE06": [13.3, 13.3, 13.3, -2.7, -2.7, 2.7], "DD-r²SCAN": [13.8, 13.8, 13.8, -2.7, -2.7, 2.7], "r²SCAN": [14.3, 14.3, 10.9, 0.0, 0.0, 4.1]}, "relaxation_volume_Å3": {"HSE06": 9.2, "DD-r²SCAN": 9.4, "r²SCAN": 9.3}, "relaxation_volume_with_the_Fermi_level_at_the_conduction_band_Å3": {"HSE06": 9.6, "DD-r²SCAN": 9.7, "r²SCAN": 9.8}, "slopes_of_the_formation_energy": {"meV_per_%_of_biaxial_strain": {"(0 0 1)": {"HSE06": -177, "DD-r²SCAN": -186, "r²SCAN": -216}, "(0 1 0), (1 0 0)": {"HSE06": -177, "DD-r²SCAN": -186, "r²SCAN": -160}}, "meV_per_%_of_strain_under_uniaxial_stress": {"[1 1 0]": {"HSE06": -118, "DD-r²SCAN": -124, "r²SCAN": -153}, "[1 -1 0]": {"HSE06": -68, "DD-r²SCAN": -73, "r²SCAN": -76}, "[1 0 -1], [0 1 -1]": {"HSE06": -118, "DD-r²SCAN": -124, "r²SCAN": -85}, "[0 1 1], [1 0 1]": {"HSE06": -68, "DD-r²SCAN": -73, "r²SCAN": -85}}}}], "levels": [{"transition": "(+1/0)", "above_the_valence_band_eV": {"HSE06": 0.57, "DD-r²SCAN": 0.68, "r²SCAN": 0.34}, "growth_of_its_distance_from_the_valence_band_meV_per_GPa": {"HSE06": 4, "DD-r²SCAN": 5, "r²SCAN": 4}, "growth_of_its_distance_from_the_conduction_band_meV_per_GPa": {"HSE06": -7, "DD-r²SCAN": -6, "r²SCAN": -7}}, {"transition": "(0/-1)", "above_the_valence_band_eV": {"HSE06": 1.67, "DD-r²SCAN": 1.86, "r²SCAN": 1.36}, "growth_of_its_distance_from_the_valence_band_meV_per_GPa": {"HSE06": 4, "DD-r²SCAN": 4, "r²SCAN": 3}, "growth_of_its_distance_from_the_conduction_band_meV_per_GPa": {"HSE06": -6, "DD-r²SCAN": -6, "r²SCAN": -6}}], "agreement_of_the_methods": "Each of the defect's volumes and slopes has 3 methods. Of the 22 that aren't close to zero, they agree on every sign, and their range is a median 11% of the largest size. They agree on the order of the charges' volumes.", "series_in_HSE06": {"hydrostatic_pressure": {"volume_change_%": [-1.5, 0.0, 1.5], "pressure_GPa": [3.59, 0.0, -3.38], "band_gap_eV": [2.214, 2.224, 2.232], "charge_+1": {"change_in_formation_energy_meV": [175, 0, -170], "the_same_at_the_conduction_band_meV": [165, 0, -161], "mean_distance_from_Au_to_its_4_nearest_C_Å": [2.092, 2.102, 2.113]}, "charge_0": {"change_in_formation_energy_meV": [189, 0, -184], "mean_distance_from_Au_to_its_4_nearest_C_Å": [2.109, 2.12, 2.13]}, "charge_-1": {"change_in_formation_energy_meV": [202, 0, -197], "mean_distance_from_Au_to_its_4_nearest_C_Å": [2.118, 2.128, 2.139]}, "(+1/0)_above_the_valence_band_eV": [0.581, 0.566, 0.552], "(0/-1)_above_the_valence_band_eV": [1.683, 1.67, 1.657]}, "biaxial_strain_on_(0 0 1)_unless_another_is_named": {"strain_%": [-2.0, -1.0, 0.0, 1.0, 2.0], "stress_GPa": [-9.89, -4.78, 0.0, 4.47, 8.65], "volume_change_per_unit_strain": 1.33, "band_gap_eV": [2.02, 2.123, 2.224, 2.052, 1.89], "rise_of_the_valence_top_beyond_its_mean_slope_meV": [89, 42, 0, 77, 153], "what_spin–orbit_coupling_would_add_to_that_rise_meV": [-1, -1, 0, -5, -6], "charge_+1": {"change_in_formation_energy_meV": [305, 155, 0, -144, -296], "the_same_at_the_conduction_band_meV": [101, 55, 0, -315, -630], "mean_distance_from_Au_to_its_4_nearest_C_Å": [2.082, 2.091, 2.102, 2.106, 2.115]}, "charge_0": {"change_in_formation_energy_meV": [322, 163, 0, -167, -336], "mean_distance_from_Au_to_its_4_nearest_C_Å": [2.101, 2.11, 2.12, 2.13, 2.14]}, "charge_-1": {"change_in_formation_energy_meV": [119, 74, 0, -295, -587], "mean_distance_from_Au_to_its_4_nearest_C_Å": [2.106, 2.115, 2.128, 2.137, 2.147]}, "(+1/0)_above_the_valence_band_eV": [0.583, 0.574, 0.566, 0.543, 0.526], "(0/-1)_above_the_valence_band_eV": [1.467, 1.581, 1.67, 1.542, 1.419]}, "uniaxial_stress_along_[1 1 0]_unless_another_is_named": {"strain_%": [-1.0, 0.0, 1.0], "stress_GPa": [-5.02, 0.0, 4.76], "volume_change_per_unit_strain": 0.7, "band_gap_eV": [2.122, 2.224, 2.128], "rise_of_the_valence_top_beyond_its_mean_slope_meV": [70, 0, 40], "what_spin–orbit_coupling_would_add_to_that_rise_meV": [-6, 0, -4], "charge_+1": {"direction": ["[1 -1 0]", null, "[1 1 0]"], "change_in_formation_energy_meV": [94, 0, -75], "the_same_at_the_conduction_band_meV": [-8, 0, -171], "mean_distance_from_Au_to_its_4_nearest_C_Å": [2.096, 2.102, 2.103]}, "charge_0": {"change_in_formation_energy_meV": [85, 0, -89], "mean_distance_from_Au_to_its_4_nearest_C_Å": [2.115, 2.12, 2.125]}, "charge_-1": {"direction": ["[1 -1 0]", null, "[1 1 0]"], "change_in_formation_energy_meV": [-9, 0, -196], "mean_distance_from_Au_to_its_4_nearest_C_Å": [2.123, 2.128, 2.133]}, "(+1/0)_above_the_valence_band_eV": [0.557, 0.566, 0.552], "(0/-1)_above_the_valence_band_eV": [1.576, 1.67, 1.563]}}, "run_times": ["r²SCAN relaxation and search for lower states of the perfect supercell, in the DFT code (256 atoms): 128 s on 8 vCPUs (AMD EPYC).", "r²SCAN relaxation, in the DFT code, 6 runs (256 atoms): 146 to 1,156 s each on 8 vCPUs (AMD EPYC, Intel Xeon).", "HSE06 relaxation and search for lower states of the perfect supercell, in the DFT code (256 atoms): 32 s on one H200.", "HSE06 relaxation, in the DFT code, 6 runs (256 atoms): 14 to 38 s each on one H100.", "HSE06 relaxation and search for lower states, in the DFT code, 5 runs (256 atoms): 38 to 113 s each on one H100.", "HSE06 relaxations and searches for lower states under strain of the perfect supercell, in the DFT code, 3 runs (256 atoms): 43 to 71 s each on one H200.", "HSE06 relaxations and searches for lower states under strain of the perfect supercell, in the DFT code (256 atoms): 48 s on one H100.", "HSE06 relaxations and searches for lower states under strain, in the DFT code, 3 runs (256 atoms): 168 to 284 s each on one H100.", "DD-r²SCAN relaxation and search for lower states of the perfect supercell, in the DFT code (256 atoms): 35 s on one H200.", "DD-r²SCAN relaxation and search for lower states, in the DFT code, 3 runs (256 atoms): 49 to 84 s each on one H100.", "r²SCAN relaxation and search for lower states, in the DFT code, 3 runs (256 atoms): 470 to 1,808 s each on 8 vCPUs (AMD EPYC)."]}